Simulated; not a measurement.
{"material": "amorphous Si₉₁Ti₉ oxynitride with 37% N", "family": "silicate, aluminate and oxynitride glasses", "design": {"Al": 0, "Mg": 0, "Sr": 0, "La": 0, "Y": 0, "Sc": 0, "Ta": 0, "Ti": 9, "nitrogen": 37}, "nominal_atomic_percent": {"Si": 33.86, "Ti": 3.35, "O": 39.56, "N": 23.23}, "method": "One small cell of this glass, which a learned potential quenched from the melt. r²SCAN in the DFT code relaxed the atoms without spin, in a cell whose volume the potential had set, and HSE06 was run on the result. A gap lies between a cell's highest filled and lowest empty levels at Γ, so tail and defect states count. The formation energy is from the elements' crystals and O₂ and N₂ molecules, with no correction. The quench is many orders of magnitude faster than any real melt's, and the glass has no hydrogen or pores, so a deposited film may be denser or lighter. This composition may crystallise, unmix or lose nitrogen when it is really melted.", "check_against_measurements": "None of these values has been checked against measurements.", "atoms_in_the_cell": {"N": 18, "O": 31, "Si": 26, "Ti": 3}, "shows_crystalline_order": false, "formation_energy_ev_per_atom": -2.104, "r2scan_gap_ev": 2.451, "hse06_gap_ev": 3.58, "relaxation": {"converged": true, "steps": 8, "energy_change_ev": -0.202, "largest_force_left_ev_per_angstrom": 0.028}, "structure_from_the_learned_potential": {"cubic_cell_side_angstrom": 10.025, "positions_angstrom": {"N": [[5.611, 0.51, 4.228], [5.082, 4.364, 7.071], [4.029, 7.479, 1.125], [9.546, 6.588, 4.372], [1.572, 6.254, 0.748], [2.632, 4.85, 8.356], [9.178, 1.294, 0.114], [2.829, 1.022, 4.837], [0.518, 9.321, 3.95], [5.32, 3.501, 4.202], [9.386, 8.102, 1.689], [8.252, 0.631, 7.541], [0.012, 5.55, 8.404], [0.348, 3.714, 9.972], [1.488, 4.667, 5.56], [8.448, 7.424, 6.899], [7.773, 8.321, 4.197], [3.97, 8.448, 5.168]], "O": [[4.864, 1.866, 6.482], [6.782, 0.626, 10.016], [5.28, 6.895, 3.314], [6.252, 8.907, 2.042], [4.218, 2.328, 1.765], [1.076, 7.193, 6.531], [7.301, 2.341, 5.62], [5.124, 5.31, 9.465], [6.672, 6.51, 1.091], [9.862, 1.699, 5.452], [6.766, 2.563, 8.431], [0.631, 1.968, 2.371], [7.737, 4.648, 9.536], [4.197, 5.772, 5.24], [3.506, 9.548, 2.723], [0.332, 8.015, 9.008], [2.333, 2.463, 7.089], [7.959, 0.487, 2.703], [5.801, 8.891, 7.22], [2.594, 6.768, 3.364], [7.786, 8.488, 9.516], [6.143, 4.039, 1.565], [9.04, 3.17, 7.542], [3.692, 4.834, 2.086], [6.903, 5.739, 5.319], [2.061, 1.801, 0.233], [4.279, 2.45, 9.039], [1.792, 8.937, 0.851], [4.038, 7.086, 7.65], [4.039, 0.135, 0.273], [3.35, 9.868, 7.292]], "Si": [[3.342, 9.058, 1.2], [9.934, 7.098, 7.725], [2.949, 6.265, 1.791], [4.823, 3.68, 2.46], [5.51, 4.836, 5.419], [4.26, 8.529, 6.884], [3.966, 7.018, 4.271], [9.132, 4.188, 8.839], [0.532, 2.16, 0.734], [0.653, 7.811, 0.605], [6.871, 9.579, 3.453], [3.935, 9.914, 4.212], [0.861, 6.149, 5.289], [7.81, 1.406, 9.038], [2.054, 4.051, 6.944], [6.446, 5.089, 0.362], [4.237, 5.525, 8.12], [8.656, 1.922, 6.482], [5.852, 2.026, 4.981], [9.44, 8.175, 3.435], [3.189, 1.237, 6.453], [3.668, 1.716, 0.341], [8.036, 6.971, 5.26], [5.596, 7.442, 1.818], [1.3, 5.103, 9.511], [5.304, 2.846, 7.876]], "Ti": [[7.527, 8.883, 7.821], [0.87, 1.015, 4.029], [8.171, 9.76, 0.952]]}}, "structure_relaxed_by_dft": {"cubic_cell_side_angstrom": 10.025, "positions_angstrom": {"N": [[5.62, 0.497, 4.234], [5.065, 4.373, 7.061], [4.061, 7.472, 1.123], [9.559, 6.605, 4.364], [1.574, 6.251, 0.755], [2.632, 4.848, 8.379], [9.139, 1.296, 0.113], [2.865, 1.032, 4.84], [0.493, 9.371, 3.939], [5.312, 3.502, 4.188], [9.392, 8.164, 1.676], [8.22, 0.644, 7.538], [0.019, 5.553, 8.424], [0.34, 3.701, 9.983], [1.444, 4.618, 5.578], [8.469, 7.403, 6.893], [7.788, 8.33, 4.21], [3.953, 8.438, 5.178]], "O": [[4.881, 1.856, 6.496], [6.766, 0.618, 0.0], [5.301, 6.909, 3.331], [6.265, 8.911, 2.049], [4.181, 2.336, 1.759], [1.081, 7.15, 6.548], [7.282, 2.365, 5.613], [5.137, 5.329, 9.463], [6.695, 6.497, 1.114], [9.828, 1.718, 5.444], [6.76, 2.585, 8.446], [0.629, 1.922, 2.34], [7.744, 4.653, 9.541], [4.171, 5.758, 5.21], [3.532, 9.52, 2.734], [0.362, 8.025, 9.006], [2.352, 2.456, 7.095], [7.975, 0.487, 2.722], [5.804, 8.862, 7.169], [2.617, 6.792, 3.344], [7.829, 8.516, 9.458], [6.133, 4.014, 1.541], [9.03, 3.199, 7.531], [3.712, 4.847, 2.083], [6.881, 5.755, 5.321], [2.047, 1.786, 0.202], [4.283, 2.461, 9.045], [1.806, 8.922, 0.882], [4.03, 7.081, 7.657], [4.045, 0.143, 0.273], [3.365, 9.871, 7.316]], "Si": [[3.363, 9.043, 1.196], [9.938, 7.1, 7.74], [2.959, 6.269, 1.78], [4.816, 3.671, 2.44], [5.498, 4.847, 5.397], [4.264, 8.524, 6.886], [3.973, 7.03, 4.262], [9.135, 4.187, 8.843], [0.514, 2.137, 0.726], [0.647, 7.821, 0.603], [6.888, 9.581, 3.467], [3.938, 9.91, 4.22], [0.817, 6.109, 5.329], [7.781, 1.389, 9.036], [2.073, 4.041, 6.959], [6.459, 5.087, 0.368], [4.228, 5.528, 8.134], [8.645, 1.929, 6.491], [5.846, 2.024, 4.968], [9.439, 8.185, 3.418], [3.198, 1.226, 6.453], [3.642, 1.712, 0.33], [8.048, 6.972, 5.259], [5.623, 7.438, 1.832], [1.285, 5.094, 9.527], [5.31, 2.85, 7.869]], "Ti": [[7.535, 8.864, 7.793], [0.854, 1.035, 4.026], [8.146, 9.792, 0.975]]}}, "run_times": ["a learned potential's quench at 7 K/ps in LAMMPS, 4 melts to a run, 4 runs (398 to 403 atoms): 5,913 to 6,100 s each on 4 vCPUs (AMD EPYC).", "a learned potential's quench of 6 small cells in LAMMPS (78 atoms): 230 s on 4 vCPUs (AMD EPYC).", "r²SCAN relaxation, 6 runs (78 to 83 atoms): 22 to 74 s each on 16 vCPUs (AMD EPYC, Intel Xeon).", "r²SCAN single point, 6 runs (78 to 83 atoms): 6 to 10 s each on 16 vCPUs (AMD EPYC, Intel Xeon).", "HSE06 single point, 6 runs (78 to 83 atoms): 14 to 46 s each on 16 vCPUs (AMD EPYC, Intel Xeon)."]}